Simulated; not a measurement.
{"property": "how strain changes a point defect's energies", "host": "silicon", "formula": "Si", "defect": "Bi on a site of Si paired with an interstitial H", "symbol": "Bi_Si–H_i", "method": "Plane-wave PAW DFT, in a supercell of 256 sites with one k-point away from Γ, Gaussian smearing of 0.01 eV and no symmetry, at 0 K and without vibrations, dispersion or spin–orbit coupling. Each charge starts from its own lowest site, structure and spin, which a search of many sites, rebonded shapes and random moves had found in r²SCAN and HSE06, without strain and with an older build. HSE06 relaxed the atoms to 0.005 eV/Å without strain, and to 0.01 at each strain of the series. DD-r²SCAN and r²SCAN each moved the atoms again, without strain. Each method has its own lattice and elastic constants, and its cutoff's middle is 510 eV in HSE06, 570 eV in DD-r²SCAN and 570 eV in r²SCAN. DD-r²SCAN is a dielectric-dependent global hybrid on r²SCAN, whose 8.5% of exact exchange is the inverse of r²SCAN's optical permittivity. G₀W₀ gives only the slope of the host's gap, on r²SCAN's orbitals and lattice and among 6×6×6 k-points, and warned that its gap or screening isn't converged. Each relaxed cell was searched for lower electronic states. A strained one starts from the unstrained structure and magnetic order, so another form may come lower under strain. Dipoles come from the stress less the perfect supercell's, averaged over the defect's own symmetry.", "known_error": "Against measurements, and as a share of their mean size, HSE06 missed the volumes of 12 dopants in Si, Ge, GaAs and diamond by 20% on average, the pressure shifts of 16 levels in Si, Ge, GaAs and InP by 19%, and the traceless dipoles of 6 defects in Si and diamond by 26%, with every clear sign right. Most of those levels' shifts are largely the band's own. No other host was checked, and so no oxide or nitride.", "definitions": "Strain and stress are positive in tension. The conventional cell's a lies along x and its b in the plane of x and y, and tensors are listed as xx, yy, zz, yz, xz and xy. The elastic dipole is minus the formation energy's slope in the strain, with the atoms' chemical potentials fixed. The relaxation volume is that energy's slope in the pressure, where 1 Å³ is 6.24 meV/GPa. It's the crystal's change of volume at a fixed number of sites. An atom's listed neighbours are only its nearest, and may leave out bonds that are over about a tenth longer. Under biaxial strain the crystal is a film on the named plane with a free face, and under uniaxial stress a bar along the named direction with free sides, both by linear elasticity. Slopes are for the printed orientation under each equivalent plane or direction. The series takes at each sign the one that lowers the energy most, as if the defect could turn.", "notes": [], "host_crystal": {"space_group": "Fd-3m", "a_b_c_Å": {"HSE06": [5.439, 5.439, 5.439], "DD-r²SCAN": [5.438, 5.438, 5.438], "r²SCAN": [5.444, 5.444, 5.444]}, "volume_per_atom_Å3": {"HSE06": 20.11, "DD-r²SCAN": 20.1, "r²SCAN": 20.17}, "bulk_modulus_GPa": {"HSE06": 98, "DD-r²SCAN": 99, "r²SCAN": 97}, "elastic_constants_in_HSE06_GPa": {"C11": 169, "C12": 63, "C44": 81}, "band_gap_eV": {"HSE06": 1.14, "DD-r²SCAN": 1.13, "r²SCAN": 0.77}, "gap_under_pressure_meV_per_GPa": {"HSE06": -17.8, "DD-r²SCAN": -17.0, "r²SCAN": -17.7, "G₀W₀": -15.4}}, "states": [{"charge": 0, "net_spin_μB": 0, "structure_in_HSE06": {"point_group_within_0.04_Å": "3m", "in_words": "One H lies between the sites, with 1 Si at 1.54 Å. One Bi has 3 Si at 2.63 Å and 1 Si at 2.92 Å, and lies 0.25 Å from a site of Si, which in the perfect crystal has 4 neighbours at a mean 2.35 Å. The host's other largest moves are Si by 0.82 Å.", "nearest_atoms_Å": ["H -1.29 -1.29 1.29", "Bi 1.29 1.29 -1.29", "Si -0.40 -0.40 0.40", "Si 2.90 -0.01 -2.90", "Si -0.01 2.90 -2.90", "Si 2.90 2.90 0.01"]}, "Bader_charges_and_volumes_in_HSE06": "H -0.66 e and 6.3 Å³; Bi -0.10 e and 31.6 Å³", "elastic_dipole_eV": {"HSE06": [10.1, 10.1, 10.1, -0.7, -0.7, 0.7], "DD-r²SCAN": [10.5, 10.5, 10.5, -0.7, -0.7, 0.7], "r²SCAN": [10.4, 10.4, 10.4, -0.7, -0.7, 0.7]}, "relaxation_volume_Å3": {"HSE06": 16.5, "DD-r²SCAN": 16.9, "r²SCAN": 17.2}, "slopes_of_the_formation_energy": {"meV_per_%_of_biaxial_strain": {"(0 0 1), (0 1 0), (1 0 0)": {"HSE06": -127, "DD-r²SCAN": -132, "r²SCAN": -131}}, "meV_per_%_of_strain_under_uniaxial_stress": {"[1 1 0], [1 0 -1], [0 1 -1]": {"HSE06": -67, "DD-r²SCAN": -69, "r²SCAN": -69}, "[1 -1 0], [0 1 1], [1 0 1]": {"HSE06": -52, "DD-r²SCAN": -55, "r²SCAN": -55}}}}], "agreement_of_the_methods": "Each of the defect's volumes and slopes has 3 methods. Of the 4 that aren't close to zero, they agree on every sign, and their range is a median 4% of the largest size.", "series_in_HSE06": {"hydrostatic_pressure": {"volume_change_%": [-1.5, 0.0, 1.5], "pressure_GPa": [1.52, 0.0, -1.42], "band_gap_eV": [1.109, 1.136, 1.162], "charge_0": {"change_in_formation_energy_meV": [152, 0, -150], "mean_distance_from_H_to_its_1_nearest_Si_Å": [1.542, 1.542, 1.541], "mean_distance_from_Bi_to_its_4_nearest_Si_Å": [2.687, 2.701, 2.715]}}, "biaxial_strain_on_(0 0 1)_unless_another_is_named": {"strain_%": [-2.0, -1.0, 0.0, 1.0, 2.0], "stress_GPa": [-3.92, -1.9, 0.0, 1.8, 3.49], "volume_change_per_unit_strain": 1.26, "band_gap_eV": [0.89, 1.015, 1.136, 0.965, 0.8], "charge_0": {"change_in_formation_energy_meV": [249, 126, 0, -128, -258], "mean_distance_from_H_to_its_1_nearest_Si_Å": [1.542, 1.542, 1.542, 1.542, 1.541], "mean_distance_from_Bi_to_its_4_nearest_Si_Å": [2.678, 2.689, 2.701, 2.712, 2.724]}}, "uniaxial_stress_along_[1 1 0]_unless_another_is_named": {"strain_%": [-1.0, 0.0, 1.0], "stress_GPa": [-1.76, 0.0, 1.7], "volume_change_per_unit_strain": 0.59, "band_gap_eV": [1.027, 1.136, 1.048], "charge_0": {"direction": ["[1 -1 0]", null, "[1 1 0]"], "change_in_formation_energy_meV": [50, 0, -68], "mean_distance_from_H_to_its_1_nearest_Si_Å": [1.541, 1.542, 1.54], "mean_distance_from_Bi_to_its_4_nearest_Si_Å": [2.698, 2.701, 2.709]}}}, "run_times": ["HSE06 relaxation and search for lower states of the perfect supercell, in the DFT code (256 atoms): 48 s on one H200.", "HSE06 relaxation and search for lower states, in the DFT code (257 atoms): 53 s on one H100.", "HSE06 relaxations and searches for lower states under strain of the perfect supercell, in the DFT code, 4 runs (256 atoms): 83 to 147 s each on one H200.", "HSE06 relaxations and searches for lower states under strain, in the DFT code (257 atoms): 418 s on one H100.", "DD-r²SCAN relaxation and search for lower states of the perfect supercell, in the DFT code (256 atoms): 62 s on one H200.", "DD-r²SCAN relaxation and search for lower states, in the DFT code (257 atoms): 67 s on one H100.", "r²SCAN relaxation and search for lower states of the perfect supercell, in the DFT code (256 atoms): 229 s on 16 vCPUs (AMD EPYC).", "r²SCAN relaxation and search for lower states, in the DFT code (257 atoms): 397 s on 16 vCPUs (Intel Xeon)."]}